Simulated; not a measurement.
{"title": "Ordered monolayers of R–PO(OH)₂ (R = octyl) on bare WC(0001), ending in W", "method": "Plane-wave PAW DFT in VASP 6.6.1, at 0 K with no vibrations. rev-vdW-DF2 relaxed the structures, and r²SCAN+rVV10, optB88-vdW and BEEF-vdW are single points on those. The three vdW-DFs use VASP's recommended PAW datasets at 500 eV, and r²SCAN+rVV10 harder ones at 600 eV. The single points have real-space projectors, a dipole correction and on a metal a finer mesh of k-points than the relaxations. Smearing is Gaussian, of 0.15 eV on a metal and otherwise 0.03, and energies are extrapolated to none. At each density, rigid molecules with extended chains were packed from random starts, the learned potential PET-MAD-S with D3 relaxed and varied the best of those, and DFT relaxed the lowest few. The free molecule is the lowest of up to four conformers, with its chain extended. A second search on the potential began from the lowest arrangements of the heads and their protons that it had found with ethyl tails.", "known_errors": "This kind of calculation missed our marks against measured monolayers, each of which was compared at its measured density, or else at the one with the lowest energy per molecule. For 33 layers the change of work function was off by 0.5 to 0.6 eV (69 to 87%, by the functional), mostly too negative, which is about as poor as guessing one value. Only 8 of those were measured from a clean face, and there rev-vdW-DF2 was off by 0.4 eV (56%). The tilts of 22 were off by 23° (109%), mostly too large. The thicknesses of 13 were off by 18%, and the densities of 18 by 19%, both mostly too small. The energies are unchecked. A second, harder search of 55 random layers found a packing over 0.1 eV lower for 3 of them, by up to 0.3 eV (16%). It moved their changes of work function, which depend strongly on the packing, by about 0.14 eV (12%) on average, and by up to 1.6 eV. Finer k-points moved 16 layers' energies by at most 0.02 eV (0.3% on average). The layer is a perfect crystal with at most three molecules in its cell, on a flat face. So small a cell can space the heads unevenly, which overstates a layer's crowding. A real layer has disordered chains, domains and pinholes, and may rebuild the face, as thiolates do on Cu, Ag and Au by binding adatoms. The search started from the stated form of the head, with acidic protons free to move, so another form may be lower. No barrier to forming the layer, or to its falling apart, was calculated. The energies leave out the entropy that a gas loses on binding, and any solvent, so they don't by themselves say which density forms. ", "face": {"name": "bare WC(0001), ending in W", "made": "The slab was cut from the bulk crystal, with 7 atomic layers, and W outermost on both sides. The lowest 3 are held at the bulk's places. It keeps the lattice constants of r²SCAN+rVV10, and was relaxed again in each layer's own cell."}, "molecule": {"formula": "C₈H₁₉O₃P", "smiles": "OP(=O)(O)CCCCCCCC", "R": "octyl"}, "equation": "R–PO(OH)₂ → RPO₃H* + ½ H₂", "notation": "* marks what is on the face, and a negative energy is downhill from the clean face and the gas. A tilt is from the face's normal, and the thickness runs from the clean face's highest atom to each molecule's highest, both other than H, and is averaged over the cell's molecules. The change of work function is that of the vacuum level over the face, against that under the slab.", "layers": [{"molecules_per_nm²": 4.55, "area_per_molecule_Å²": 22.0, "molecules_in_the_cell": 1, "k_points": "9×9", "energy_of_the_equation_per_molecule_eV": {"rev-vdW-DF2": -3.51, "r²SCAN+rVV10": -3.6, "optB88-vdW": -3.89, "BEEF-vdW": -2.82}, "energy_per_area_in_rev-vdW-DF2_eV_per_nm²": -16.0, "change_of_work_function_eV": {"rev-vdW-DF2": -2.9, "r²SCAN+rVV10": -3.06, "optB88-vdW": -2.88, "BEEF-vdW": -2.79}, "work_function_of_the_clean_slab_eV": {"rev-vdW-DF2": 5.12, "r²SCAN+rVV10": 5.15, "optB88-vdW": 5.07, "BEEF-vdW": 5.09}, "tilt_of_each_tail_degrees": [38], "thickness_Å": 11.3, "gauche_bonds_within_the_cell's_tails": 0, "each_molecule's_bonds_to_the_face_Å": ["O–W 2.20, O–W 2.22, O–W 2.33"], "packings_relaxed_with_the_potential": 217, "DFT's_other_packings_above_it_eV_per_molecule": [0.02, 0.03]}, {"molecules_per_nm²": 3.9, "area_per_molecule_Å²": 25.6, "molecules_in_the_cell": 2, "k_points": "4×8", "energy_of_the_equation_per_molecule_eV": {"rev-vdW-DF2": -3.3, "r²SCAN+rVV10": -3.36, "optB88-vdW": -3.65, "BEEF-vdW": -2.73}, "energy_per_area_in_rev-vdW-DF2_eV_per_nm²": -12.9, "change_of_work_function_eV": {"rev-vdW-DF2": -2.72, "r²SCAN+rVV10": -2.85, "optB88-vdW": -2.69, "BEEF-vdW": -2.6}, "work_function_of_the_clean_slab_eV": {"rev-vdW-DF2": 5.13, "r²SCAN+rVV10": 5.15, "optB88-vdW": 5.1, "BEEF-vdW": 5.11}, "tilt_of_each_tail_degrees": [41, 48], "thickness_Å": 10.6, "gauche_bonds_within_the_cell's_tails": 0, "each_molecule's_bonds_to_the_face_Å": ["O–W 2.24, O–W 2.27, O–W 2.39", "O–W 2.13, O–W 2.18, O–W 2.36"], "packings_relaxed_with_the_potential": 236, "DFT's_other_packings_above_it_eV_per_molecule": [0.01, 0.04]}, {"molecules_per_nm²": 3.42, "area_per_molecule_Å²": 29.3, "molecules_in_the_cell": 1, "k_points": "7×8", "energy_of_the_equation_per_molecule_eV": {"rev-vdW-DF2": -3.18, "r²SCAN+rVV10": -3.22, "optB88-vdW": -3.52, "BEEF-vdW": -2.63}, "energy_per_area_in_rev-vdW-DF2_eV_per_nm²": -10.9, "change_of_work_function_eV": {"rev-vdW-DF2": -2.53, "r²SCAN+rVV10": -2.72, "optB88-vdW": -2.51, "BEEF-vdW": -2.44}, "work_function_of_the_clean_slab_eV": {"rev-vdW-DF2": 5.12, "r²SCAN+rVV10": 5.14, "optB88-vdW": 5.07, "BEEF-vdW": 5.09}, "tilt_of_each_tail_degrees": [53], "thickness_Å": 9.5, "gauche_bonds_within_the_cell's_tails": 0, "each_molecule's_bonds_to_the_face_Å": ["O–W 2.18, O–W 2.21, O–W 2.44"], "packings_relaxed_with_the_potential": 236, "DFT's_other_packings_above_it_eV_per_molecule": [0.07]}], "between_the_densities": {"molecules_per_nm²_with_the_lowest_energy_per_molecule": {"rev-vdW-DF2": 4.55, "r²SCAN+rVV10": 4.55, "optB88-vdW": 4.55, "BEEF-vdW": 4.55}, "one_density_is_within_0.05_eV_of_the_lowest_in_every_method": true, "energy_of_each_added_molecule_eV": {"from 3.42 to 3.90 per nm²": {"rev-vdW-DF2": -4.1, "r²SCAN+rVV10": -4.3, "optB88-vdW": -4.5, "BEEF-vdW": -3.4}, "from 3.90 to 4.55 per nm²": {"rev-vdW-DF2": -4.8, "r²SCAN+rVV10": -5.1, "optB88-vdW": -5.3, "BEEF-vdW": -3.4}}, "note": "An added molecule's energy is a small difference between two layers, which magnifies their errors several times."}, "structure_of_one_layer": {"molecules_per_nm²": 4.55, "cell_Å": [[-2.518, -4.361, 0.0], [2.518, -4.361, 0.0], [0.0, 0.0, 42.0]], "atoms_Å": ["W 0.00 -5.81 1.00 held", "C -0.84 -1.45 2.42 held", "W 0.00 -5.81 3.83 held", "C -0.84 -1.45 5.26", "W -0.00 -5.81 6.68", "C -0.84 -1.45 8.12", "W 0.00 -5.81 9.49", "W 0.00 -2.91 1.00 held", "C 1.68 -2.91 2.42 held", "W 0.00 -2.91 3.83 held", "C 1.68 -2.91 5.26", "W 0.00 -2.91 6.68", "C 1.68 -2.91 8.12", "W -0.01 -2.90 9.51", "W 0.00 0.00 1.00 held", "C -0.84 -4.36 2.42 held", "W 0.00 0.00 3.83 held", "C -0.84 -4.36 5.26", "W 0.00 0.00 6.68", "C -0.84 -4.36 8.12", "W 0.00 -0.00 9.52", "O -0.20 -2.81 11.71", "P -0.71 -1.45 12.19", "O 0.01 -0.18 11.73", "O -2.31 -1.30 11.80", "C -0.73 -1.55 13.99", "C 0.65 -1.80 14.61", "C 0.56 -2.35 16.03", "C 1.91 -2.65 16.68", "C 1.78 -3.28 18.07", "C 3.13 -3.58 18.72", "C 3.00 -4.23 20.11", "C 4.35 -4.54 20.74", "H -2.64 -0.36 11.93", "H -1.41 -2.40 14.22", "H -1.20 -0.64 14.41", "H 1.24 -0.86 14.60", "H 1.21 -2.51 13.97", "H -0.05 -3.28 16.01", "H -0.01 -1.64 16.67", "H 2.51 -1.72 16.74", "H 2.48 -3.34 16.02", "H 1.19 -2.60 18.72", "H 1.19 -4.21 17.99", "H 3.72 -4.25 18.06", "H 3.72 -2.65 18.81", "H 2.41 -5.15 20.02", "H 2.42 -3.56 20.77", "H 4.24 -5.02 21.73", "H 4.94 -3.62 20.89", "H 4.95 -5.21 20.10"]}, "run_times": ["rev-vdW-DF2 relaxation of a molecule in VASP, with the learned potential PET-MAD-S choosing the steps, 4 runs (31 atoms): 406 to 775 s each on 32 vCPUs (AMD EPYC).", "single points of a molecule in VASP, in rev-vdW-DF2, optB88-vdW, BEEF-vdW (31 atoms): 419 s on 32 vCPUs (AMD EPYC).", "single points of a molecule in VASP, in r²SCAN+rVV10 (31 atoms): 472 s on 32 vCPUs (AMD EPYC).", "rev-vdW-DF2 relaxation of a molecule in VASP, with the learned potential PET-MAD-S choosing the steps (2 atoms): 160 s on 8 vCPUs (AMD EPYC).", "single points of a molecule in VASP, in rev-vdW-DF2, optB88-vdW, BEEF-vdW (2 atoms): 206 s on 8 vCPUs (AMD EPYC).", "single points of a molecule in VASP, in r²SCAN+rVV10 (2 atoms): 183 s on 8 vCPUs (AMD EPYC).", "search over packings with the learned potential PET-MAD-S and D3, 12 runs (33 to 58 atoms): 94 to 369 s each on 16 vCPUs (AMD EPYC, Intel Xeon).", "rev-vdW-DF2 relaxation in VASP, with the learned potential PET-MAD-S choosing the steps, 9 runs (51 to 109 atoms): 777 to 5,723 s each on 32 vCPUs (AMD EPYC, Intel Xeon).", "rev-vdW-DF2 relaxation in VASP, with the learned potential PET-MAD-S choosing the steps, 8 runs (21 to 49 atoms): 730 to 2,363 s each on 16 vCPUs (AMD EPYC, Intel Xeon).", "single points in VASP, in rev-vdW-DF2, optB88-vdW, BEEF-vdW, 4 runs (51 to 109 atoms): 1,607 to 5,613 s each on 32 vCPUs (AMD EPYC, Intel Xeon).", "single points in VASP, in r²SCAN+rVV10, 6 runs (21 to 109 atoms): 1,777 to 7,227 s each on 32 vCPUs (AMD EPYC, Intel Xeon).", "single points in VASP, in rev-vdW-DF2, with spin, 3 runs (51 to 109 atoms): 745 to 1,261 s each on 32 vCPUs (AMD EPYC, Intel Xeon).", "single points in VASP, in rev-vdW-DF2, optB88-vdW, BEEF-vdW, 4 runs (21 to 49 atoms): 2,379 to 4,394 s each on 16 vCPUs (AMD EPYC).", "search over packings with the learned potential PET-MAD-S and D3, 6 runs (73 to 109 atoms): 376 to 530 s each on 32 vCPUs (AMD EPYC, Intel Xeon)."]}